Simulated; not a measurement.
{"series": "Adsorption of the hydrogen halides on Ru(0001), with a quarter layer of O in hcp hollows (2×2), beyond DFT", "what_changes": "the halogen", "about": "These values are gathered from the members' own records, and the series may have further members that aren't given here. A pair of members is compared in the methods that have both. The methods disagree on it if two put it in opposite orders, each by more than any stated margin, and it's otherwise too close to tell if one is within that margin. Signs are counted likewise. A percentage is null where the mean size is within the margin. Agreement between methods doesn't show that they're right.", "quantities": [{"quantity": "adsorption energy, in eV", "methods_and_checks": ["Plane-wave PAW DFT, with one adsorbate in a periodic slab's cell. A learned potential proposed the poses, r²SCAN+rVV10 relaxed the best, and the other functionals took its lowest structure, which they relaxed again on metals and left as it was elsewhere, so another form may be lower in them. Each value is for the lowest structure found in which the adsorbate stays whole, counted from the clean slab and the free adsorbate, and is negative for binding. A member that reacted in every start, or in effect in its lowest structure, is missing. Reactions weren't searched for and no barrier was calculated, so a member with no remark on a lower product may be only metastable too. Members can also differ in their cell, as each one's coverage shows, and unlike surfaces in their slab's thickness and in how fully they're ended. The methods beyond DFT are single points on r²SCAN+rVV10's structures. The RPA takes the whole slab and PBEsol's orbitals, and rSE adds renormalised single excitations. A CCSD(T)-corrected value is RPA+rSE's on the slab, or failing that r²SCAN+rVV10's, plus CCSD(T)'s difference from it on a capped cluster."], "members": [{"member": "HF", "note": "1.0 per nm²; F bonded to the surface's Ru at 2.40 Å, hydrogen-bonded; in r²SCAN+rVV10 its class is unchecked against measurements; in RPA its class is unchecked against measurements", "RPA": -0.28, "r²SCAN+rVV10": -0.55, "rev-vdW-DF2": -0.39, "vdW-DF2": -0.34, "RPBE": -0.16}, {"member": "HCl", "note": "1.0 per nm²; Cl bonded to the surface's Ru at 2.56 Å, hydrogen-bonded; the search also met a lower product of a reaction, at -1.74 eV in r²SCAN+rVV10; in r²SCAN+rVV10 its class is unchecked against measurements; in RPA its class is unchecked against measurements", "RPA": -0.51, "r²SCAN+rVV10": -0.74, "rev-vdW-DF2": -0.62, "vdW-DF2": -0.4, "RPBE": -0.08}], "agreement": {"margin": 0.05, "all methods": {"on_each_member's_sign": {"agree": 2, "disagree": 0}, "on_each_pair's_order": {"agree": 0, "disagree": 1}}, "r²SCAN+rVV10 against RPA": {"on_each_member's_sign": {"agree": 2, "disagree": 0}, "on_each_pair's_order": {"agree": 1, "disagree": 0}, "mean_difference": -0.25, "mean_absolute_difference_as_percent_of_the_mean_size": 63.3, "mean_absolute_difference_in_changes_between_members_as_percent_of_their_mean_size": 17.4}, "rev-vdW-DF2 against RPA": {"on_each_member's_sign": {"agree": 2, "disagree": 0}, "on_each_pair's_order": {"agree": 1, "disagree": 0}, "mean_difference": -0.11, "mean_absolute_difference_as_percent_of_the_mean_size": 27.8, "mean_absolute_difference_in_changes_between_members_as_percent_of_their_mean_size": 0.0}, "vdW-DF2 against RPA": {"on_each_member's_sign": {"agree": 2, "disagree": 0}, "on_each_pair's_order": {"agree": 1, "disagree": 0}, "mean_difference": 0.025, "mean_absolute_difference_as_percent_of_the_mean_size": 21.5, "mean_absolute_difference_in_changes_between_members_as_percent_of_their_mean_size": 73.9}, "RPBE against RPA": {"on_each_member's_sign": {"agree": 2, "disagree": 0}, "on_each_pair's_order": {"agree": 0, "disagree": 1}, "mean_difference": 0.275, "mean_absolute_difference_as_percent_of_the_mean_size": 69.6, "mean_absolute_difference_in_changes_between_members_as_percent_of_their_mean_size": 134.8}}}]}